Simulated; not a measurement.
{"formula": "Cs3GaGe2O7", "space_group": "C2/c", "property": "Bader charges", "method": {"name": "r²SCAN, with Bader's analysis of the density", "program": "our DFT code", "known_error": "In our tests on over 100 crystals, our DFT code's and VASP's mean charges of an element differed by 0.01 e in the median, and by about 0.3 e at most, in perchlorates, where our DFT code's match a calculation with all the electrons."}, "notes": ["A Bader charge is not an oxidation state: in a salt it's usually smaller, and in an alloy it also counts how the atoms share the space.", "Our own script averages the atoms' charges, and gives any maximum of the density on a bond between two like atoms of a non-metal or metalloid to those atoms.", "The remaining notes are on the crystal's structure and ground state.", "The gap in r²SCAN is typically 20 to 30% too narrow, by our tests."], "structure": {"cell": {"a": 9.712, "b": 17.292, "c": 7.687, "beta": 126.59}, "sites": [["Cs", "4e", 0, 0.0119, 0.25], ["Cs", "8f", 0.212, 0.1954, 0.7309], ["Ga", "4e", 0, 0.4411, 0.25], ["Ge", "8f", 0.1646, 0.4005, 0.7409], ["O", "4e", 0, 0.6416, 0.25], ["O", "8f", 0.1086, 0.3745, 0.4833], ["O", "8f", 0.1402, 0.1364, 0.0553], ["O", "8f", 0.1646, 0.4974, 0.2596]], "relaxed_in": "r²SCAN", "starting_structure": "a guess, made by putting other elements into another crystal's structure, and relaxing or resizing it with learned potentials"}, "values": {"mean_charges_e": {"Cs": 0.87, "Ga": 1.94, "Ge": 2.42, "O": -1.34}, "mean_basin_volumes_Å3": {"Cs": 35.6, "Ga": 8.6, "Ge": 8.0, "O": 17.6}}, "ground_state": {"method": "r²SCAN", "program": "our DFT code", "energy_above_hull_meV_per_atom": 0, "magnetic_order": "none"}, "run_times": {"this_property": ["Our DFT code, r²SCAN single point with Bader charges (26 atoms, 72 k-points): 19 s on 16 vCPUs (Intel Xeon)."]}}